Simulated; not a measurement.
{"series": "Local modes of Cl_S–N_S in bulk 2H-MoS₂, by charge", "what_changes": "the charge", "about": "These values are gathered from the members' own records, and the series may have further members that aren't given here. A pair of members is compared in the methods that have both. The methods disagree on it if two put it in opposite orders, each by more than any stated margin, and it's otherwise too close to tell if one is within that margin. Signs are counted likewise. A percentage is null where the mean size is within the margin. Agreement between methods doesn't show that they're right.", "quantities": [{"quantity": "the harmonic wavenumber of the highest local vibrational mode of the defect's light atoms and their neighbours, in cm⁻¹", "methods_and_checks": ["Plane-wave PAW DFT in VASP, by finite displacements, in cells of 64 to 224 sites. Each method relaxes the defect itself, on one fixed lattice. A mode counts as local only outside the host's phonon bands, so a defect with none may still vibrate faster than one whose mode lies in a gap between them. Another method's value is for the mode that is highest in r²SCAN, though it may not be that method's own highest. It's r²SCAN's value times their ratio, which may be from a smaller cell or fewer k-points. A small v is a vacancy. For modes of heavier atoms, r²SCAN passed a check against 45 measured lines in semiconductors, with none in an oxide. It found no mode for one. Its harmonic values of the rest were 2.0% off on average and 9% at worst, and its changes between defects in one host were 8% off, with the right sign in 269 of the 270 that were over 3%. HSE06 was about 2% off, and PBEsol and RPBE 3 to 4% too low."], "members": [{"member": "-1", "note": "In r²SCAN it lies 26% above the host's phonon bands. The light atom with the largest share is N (93%), which is nearest to Mo at 1.96 Å and Mo at 2.00 Å.", "r²SCAN": 601.0, "HSE06": 600.0, "PBEsol": 596.0, "RPBE": 583.0}, {"member": "0", "note": "In r²SCAN it lies 24% above the host's phonon bands. The light atom with the largest share is N (92%), which is nearest to Mo at 1.99 Å and Mo at 1.99 Å.", "r²SCAN": 590.0, "HSE06": 592.0, "PBEsol": 585.0, "RPBE": 574.0}], "agreement": {"margin": 10.0, "all methods": {"on_each_member's_sign": {"agree": 2, "disagree": 0}, "on_each_pair's_order": {"agree": 0, "disagree": 0, "too_close_to_tell": 1}}, "HSE06 against r²SCAN": {"on_each_member's_sign": {"agree": 2, "disagree": 0}, "on_each_pair's_order": {"agree": 0, "disagree": 0, "too_close_to_tell": 1}, "mean_difference": 0.5, "mean_absolute_difference_as_percent_of_the_mean_size": 0.3, "mean_absolute_difference_in_changes_between_members_as_percent_of_their_mean_size": 27.3}, "PBEsol against r²SCAN": {"on_each_member's_sign": {"agree": 2, "disagree": 0}, "on_each_pair's_order": {"agree": 1, "disagree": 0}, "mean_difference": -5.0, "mean_absolute_difference_as_percent_of_the_mean_size": 0.8, "mean_absolute_difference_in_changes_between_members_as_percent_of_their_mean_size": 0.0}, "RPBE against r²SCAN": {"on_each_member's_sign": {"agree": 2, "disagree": 0}, "on_each_pair's_order": {"agree": 0, "disagree": 0, "too_close_to_tell": 1}, "mean_difference": -17.0, "mean_absolute_difference_as_percent_of_the_mean_size": 2.9, "mean_absolute_difference_in_changes_between_members_as_percent_of_their_mean_size": 18.2}}}]}